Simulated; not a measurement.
{"property": "local vibrational modes of a defect", "host": "silicon", "formula": "Si", "defect": "an interstitial F paired with an interstitial O", "symbol": "F_i–O_i", "charge": "+1", "space_group_of_the_host": "Fd-3m", "series": ["Local modes of an interstitial O paired with another defect, in silicon", "Local modes of F_i–O_i in silicon, by charge", "Local modes of F_i–O_i(+1) across hosts"], "method": "Every value is calculated by DFT, and not measured, in the plane-wave PAW program VASP 6.6.1, and is in the meta-GGA r²SCAN unless it's under another method's name. The cell has 216 sites, on the lattice of r²SCAN in our DFT code, with one mean-value k-point, a cutoff of 500 eV and the PAW files F_GW_new, O_GW_new and Si. Its charge has a uniform background, and its forces no correction for that. Each run began with a rough one in PBEsol, from neutral atoms, whose mismatch in charge can set off a BRMIX warning there. The form and spin that it starts from were the lowest at this charge in HSE06, in a search of many sites, shapes and spins in our DFT code, on an earlier build, in which this charge is stable for some Fermi levels. That leaves out states whose carrier spreads into the host's bands. Such a search misses a lower form in about 4% of cases. r²SCAN relaxed that start, and moved each light atom (O#1 and F#2) by ±0.02 Å along three axes. The other force constants began as the perfect supercell's in r²SCAN, with guessed springs for new bonds. Those that a local mode needs were then calculated, by further moves along it, until at least 95% of it lay along calculated moves. That analysis is by our own code. To compare methods, r²SCAN, the screened hybrid HSE06 and the GGAs PBEsol and RPBE were each set to relax the defect in a cell of 64 sites with one k-point, and to move it there along the highest of those modes, up to three (only the highest of a degenerate set), allowing for a small change in their shape. All keep that one lattice. Each method's own would change its values. There is no dispersion term, spin–orbit coupling, temperature or zero-point expansion of the lattice.", "lab_check": "For modes of heavier atoms, r²SCAN passed a check against 45 measured lines in semiconductors, with none in an oxide. It found no mode for one. Its harmonic values of the rest were 2.0% off on average and 9% at worst, and its changes between defects in one host were 8% off, with the right sign in 269 of the 270 that were over 3%. HSE06 was about 2% off, and PBEsol and RPBE 3 to 4% too low. Over both H and heavier atoms, 45 isotope shifts were 4.6% off. Most of the measured lines were read in abstracts, reviews and tables, and no mode in a gap of the host's bands was among them.", "known_error": "In four defects in silicon, a 2×2×2 k-mesh changed the local modes in this cell by at most 1.3%. But it changed the two of H beside Pt by 6% and 25%, and H beside Ag didn't converge on it, so a defect with a deep level and a soft bond can be much further off. Harder PAW files at 950 eV changed 115 defects' modes by 0.5% on average and 7% at most. Moving every atom changed three defects' by at most 0.2%. A mode near a band's edge can count as local in one cell and not in another, and one can be missed if it's weakly localised, above all in a gap, or if it lies mostly on a displaced neighbour. Under 1,000 cm⁻¹ HSE06's values, which come from its forces, are now and then rough. ", "definitions": "A local mode here lies outside the perfect crystal's phonon bands (over 1% above their top, or in a gap and 2.5% clear of them), and has at least 30% of its kinetic energy on the light atoms and their neighbours. The defect's other atoms may have modes of their own, which are given apart, and only where they were calculated and lie over 2% above the bands. The point group is that of the atoms within about 3 Å of the defect, to 0.05 Å. Modes that it makes degenerate are given as one, at their mean, since the cell's shape and its k-points can split them, and can lower the point group too. Wavenumbers are harmonic unless they're called anharmonic, and are for each element's commonest isotope. Whether a mode shows in infrared absorption or Raman scattering isn't calculated. A light atom's force constants and own wavenumbers are with every other atom held, along its three principal axes, and aren't lines of a spectrum. Its quartiles are those of the wavenumbers among which its kinetic energy along that axis is shared once all atoms move. Inside the host's bands these are rough, since they rest mostly on the perfect crystal's force constants, and are no sharp lines. A small v is a vacancy.", "structure_in_r²SCAN": {"shape": "One O lies between the sites, with 2 Si at 1.61 to 1.66 Å. One F lies between the sites, with 2 Si at 1.72 to 1.82 Å. Those two atoms are 2.39 Å apart. Of the host's other atoms, these have drawn apart: Si–Si from 2.36 to 3.30 Å.", "point_group": "C1, but within 0.15 Å of Cs", "atoms_Å": {"O#1": "0.000 0.000 0.000", "F#2": "-1.576 1.509 0.966", "Si#3": "-0.405 0.379 1.510", "Si#4": "1.066 -1.083 -0.665", "Si#5": "-2.185 2.156 -0.622"}, "largest_force_left_eV/Å": 0.003}, "electrons_in_r²SCAN": {"net_spin_μB": 0, "least_gap_within_one_spin_at_the_k_point_eV": 1.11, "energies_of_other_net_spins_above_it_unrelaxed_with_64_sites_and_one_k_point_eV": {"2 μB": 1.4}}, "top_of_the_host's_phonon_bands_in_r²SCAN": "519 cm⁻¹, from the force constants of a perfect cell of 216 sites.", "local_modes": [{"r²SCAN_wavenumber_cm⁻¹": 1055, "degeneracy": 1, "lies": "103% above the host's phonon bands", "motion": "O#1 moves to and fro between Si#3 and Si#4, lengthening one distance as it shortens the other: an asymmetric stretch.", "shares_of_its_kinetic_energy": {"O#1": 0.78, "Si#3": 0.15, "Si#4": 0.06}, "moves_for_a_longest_of_1": {"O#1": "0.46 -0.45 -0.76", "F#2": "-0.05 0.05 0.01", "Si#3": "-0.08 0.08 0.31", "Si#4": "-0.14 0.14 0.09"}, "changes_of_bonds_with_those_moves": {"O#1–Si#3": 1.27, "O#1–Si#4": -1.11}, "direction_of_O#1's_move": "14° from a ⟨111⟩ direction", "isotopes_in_r²SCAN": [{"change": "¹⁸O in place of ¹⁶O at O#1", "wavenumber_cm⁻¹": 1008, "shift_cm⁻¹": -46.7}, {"change": "³⁰Si in place of ²⁸Si at Si#3", "wavenumber_cm⁻¹": 1049, "shift_cm⁻¹": -5.2}], "by_method_with_64_sites_and_one_k_point_cm⁻¹": {"r²SCAN": 1023, "HSE06": 1040, "PBEsol": 961, "RPBE": 962}, "methods'_range_as_%_of_their_mean": 7.9}, {"r²SCAN_wavenumber_cm⁻¹": 698, "degeneracy": 1, "lies": "34% above the host's phonon bands", "shares_of_its_kinetic_energy": {"Si#3": 0.35, "Si#4": 0.33, "O#1": 0.28, "F#2": 0.03}, "moves_for_a_longest_of_1": {"O#1": "-0.60 0.62 -0.51", "F#2": "0.21 -0.20 -0.03", "Si#3": "-0.24 0.21 0.79", "Si#4": "0.53 -0.54 -0.32", "Si#5": "-0.04 0.04 -0.02"}, "changes_of_bonds_with_those_moves": {"O#1–Si#3": 1.03, "O#1–Si#4": 1.4, "F#2–Si#3": -0.31, "F#2–Si#5": 0.15}, "direction_of_O#1's_move": "5° from a ⟨111⟩ direction", "isotopes_in_r²SCAN": [{"change": "¹⁸O in place of ¹⁶O at O#1", "wavenumber_cm⁻¹": 687, "shift_cm⁻¹": -10.7}], "by_method_with_64_sites_and_one_k_point_cm⁻¹": {"r²SCAN": 717, "HSE06": 723, "PBEsol": 701, "RPBE": 696}, "methods'_range_as_%_of_their_mean": 3.8}, {"r²SCAN_wavenumber_cm⁻¹": 606, "degeneracy": 1, "lies": "17% above the host's phonon bands", "motion": "It mainly stretches Si#3–F#2.", "shares_of_its_kinetic_energy": {"F#2": 0.68, "Si#3": 0.25}, "moves_for_a_longest_of_1": {"O#1": "-0.07 0.07 0.00", "F#2": "-0.68 0.66 -0.32", "Si#3": "0.33 -0.31 0.22", "Si#4": "0.08 -0.08 -0.03"}, "changes_of_bonds_with_those_moves": {"O#1–Si#4": 0.21, "F#2–Si#3": 1.49, "F#2–Si#5": -0.75}, "direction_of_F#2's_move": "17° from a ⟨111⟩ direction", "isotopes_in_r²SCAN": [{"change": "³⁰Si in place of ²⁸Si at Si#3", "wavenumber_cm⁻¹": 601, "shift_cm⁻¹": -4.9}], "by_method_with_64_sites_and_one_k_point_cm⁻¹": {"r²SCAN": 602, "HSE06": 605, "PBEsol": 556, "RPBE": 551}, "methods'_range_as_%_of_their_mean": 9.3}], "light_atoms_in_r²SCAN": [{"atom": "O#1", "neighbours_Å": {"Si#3": 1.609, "Si#4": 1.659}, "angle_between_them_°": 134, "principal_axes": [{"axis": "-0.48 0.47 0.74", "force_constant_eV/Å²": 52.0, "own_wavenumber_cm⁻¹": 941, "quartiles_cm⁻¹": [1050, 1050, 1050]}, {"axis": "0.51 -0.54 0.67", "force_constant_eV/Å²": 10.1, "own_wavenumber_cm⁻¹": 415, "quartiles_cm⁻¹": [150, 240, 700]}, {"axis": "0.71 0.70 0.02", "force_constant_eV/Å²": 2.48, "own_wavenumber_cm⁻¹": 205, "quartiles_cm⁻¹": [90, 190, 250]}]}, {"atom": "F#2", "neighbours_Å": {"Si#3": 1.716, "Si#5": 1.82}, "angle_between_them_°": 138, "principal_axes": [{"axis": "-0.67 0.66 -0.32", "force_constant_eV/Å²": 20.6, "own_wavenumber_cm⁻¹": 543, "quartiles_cm⁻¹": [440, 610, 610]}, {"axis": "-0.26 0.20 0.95", "force_constant_eV/Å²": 6.41, "own_wavenumber_cm⁻¹": 303, "quartiles_cm⁻¹": [190, 310, 350]}, {"axis": "0.69 0.72 0.04", "force_constant_eV/Å²": 1.51, "own_wavenumber_cm⁻¹": 147, "quartiles_cm⁻¹": [80, 90, 180]}]}], "bonds_by_method_with_64_sites_and_one_k_point_Å": {"mean from O#1 to Si#3 and Si#4": {"r²SCAN": 1.64, "HSE06": 1.635, "PBEsol": 1.658, "RPBE": 1.661}, "F#2–Si#3": {"r²SCAN": 1.72, "HSE06": 1.717, "PBEsol": 1.745, "RPBE": 1.752}}, "host_crystal": {"primitive_cell_Å": ["0.0000 2.7221 -2.7221", "-2.7221 -2.7221 0.0000", "0.0000 2.7221 2.7221"], "supercell_matrices": {"216 sites": [[-3, -6, -3], [-3, 0, 3], [-3, 0, -3]], "64 sites": [[-2, -4, -2], [-2, 0, 2], [-2, 0, -2]]}}, "run_times": ["r²SCAN relaxation, force constants and local modes, in VASP, in the main cell (218 atoms): 6,898 s on 32 vCPUs (AMD EPYC).", "r²SCAN relaxation and displacements, in VASP, in the small cell (66 atoms): 605 s on 16 vCPUs (AMD EPYC).", "HSE06 relaxation and displacements, in VASP, in the small cell (66 atoms): 671 s on 16 vCPUs (Intel Xeon).", "PBEsol relaxation and displacements, in VASP, in the small cell (66 atoms): 167 s on 16 vCPUs (AMD EPYC).", "RPBE relaxation and displacements, in VASP, in the small cell (66 atoms): 167 s on 16 vCPUs (Intel Xeon).", "r²SCAN single point at another spin, in VASP, in the small cell (66 atoms): 70 s on 16 vCPUs (Intel Xeon)."]}